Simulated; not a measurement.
{"formula": "Ti3TaS8", "space_group": "R-3m", "property": "orbital make-up of the electronic states", "method": {"name": "r²SCAN+rVV10, with Löwdin's projections of the states", "program": "our DFT code", "known_error": "In our tests on 61 crystals, our DFT code and VASP agreed within 0.05 eV on a centre and 1 point on a share nine times in ten, but another choice of orbitals often changes a share by 10 to 60% of itself, and typically moves a centre by 0.1 eV, or by 0.3 for an early metal's d and 0.7 for a metal's p."}, "notes": ["Our DFT code projects the states on free atoms' orbitals, made orthogonal by Löwdin's method, and our own script averages over energy, so counts and shares are approximate.", "A shell's centre is the mean energy of the middle 80% of its filled states, over all its element's atoms, and its marks are the means around their 10% and 90% points. Its count includes its share of the bonds, so a formally empty shell has one too.", "Energies are from the Fermi level, and states are counted down to −17 eV. A shell may have gaps between its marks, so its centre is a mean and needn't be a level. Weight in a distant band can pull a mark far out, and the centre too.", "Densities of states are of both spins, and are converged to about 5%, except beside narrow peaks and in dips. Those at the Fermi level are averaged over about 0.1 eV, so beside a steep edge they take in its tail.", "The rest of the states lies in shells that aren't named, such as most elements' outer s, or in no orbital, as between the atoms. Most metals' empty p shells aren't projected on, so their neighbours' counts and shares take in part of that weight.", "These states are calculated without spin–orbit coupling, which would split Ta 5d."], "values": {"filled_shells": {"Ti 3d": {"electrons_per_atom": 2.7, "centre_eV": null, "lower_mark_eV": null, "upper_mark_eV": -1.3}, "Ta 5d": {"electrons_per_atom": 3.6, "centre_eV": null, "lower_mark_eV": null, "upper_mark_eV": -1.7}, "S 3p": {"electrons_per_atom": 4.5, "centre_eV": -3.48, "lower_mark_eV": -5.3, "upper_mark_eV": -1.7}}, "states_at_the_fermi_level_per_eV_per_atom": 0.37, "mean_states_per_eV_per_atom_in_ranges_from_the_fermi_level": {"−1.5 to 0 eV": 0.18, "−0.3 to 0 eV": 0.25, "0 to 0.3 eV": 0.44, "0 to 1.5 eV": 0.72}, "shares_at_the_fermi_level_percent": {"Ti 3d": 55, "Ta 5d": 20, "S 3p": 19, "the rest": 6}, "states_at_the_fermi_level_per_eV_per_atom_of_its_element": {"Ti 3d": 0.82, "Ta 5d": 0.91, "S 3p": 0.11}}, "structure": {"cell": {"a": 6.799, "c": 17.841}, "sites": [["Ti", "9d", 0.5, 0, 0.5], ["Ta", "3b", 0, 0, 0.5], ["S", "6c", 0, 0, 0.2459], ["S", "18h", 0.1659, 0.8341, 0.0857]], "relaxed_in": "r²SCAN+rVV10", "starting_structure": "a guess, made by putting other elements into a known structure and scaling its cell"}, "ground_state": {"method": "r²SCAN+rVV10", "program": "our DFT code", "energy_above_hull_meV_per_atom": 7, "magnetic_order": "none"}, "notes_on_the_results": {"notes": ["Part of Ti 3d lies far down, among the s bands, which pull its lower mark down to −8.4 eV, and can pull its centre too, which comes out at −3.57 eV, so neither is given as a value.", "Part of Ta 5d lies far down, among the s bands, which pull its lower mark down to −11.2 eV, and can pull its centre too, which comes out at −4.67 eV, so neither is given as a value.", "Within 1.5 eV of the Fermi level the density of states, per eV and atom and averaged over about 0.1 eV, is highest (1.31) at the upper end of that range. Within 1.5 eV of the Fermi level it is lowest (0.023) at −0.50 eV.", "The remaining notes are on the crystal's structure and ground state.", "The crystal's relaxation began in space group C2/m with 12 atoms in the primitive cell, and ended within 0.03 Å of the higher symmetry of space group R-3m."]}, "run_times": {"this_property": ["Our DFT code, r²SCAN+rVV10 single point with density of states (12 atoms, 294 k-points, 2,156-point k-mesh for the density of states): 58 s on 16 vCPUs (AMD EPYC)."]}}